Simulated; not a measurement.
{"formula": "Cs2ThS3", "space_group": "C2/m", "property": "band gap", "method": {"name": "HSE06, without phonons or spin–orbit coupling, but for the values that name the coupling", "program": "dft", "known_error": "In our tests on 150 semiconductors to which it gave 1 to 4 eV, HSE06 missed the measured gap by 0.3 eV on average, and was up to about 1 eV too narrow in ionic ones."}, "notes": ["The change that spin–orbit coupling makes to the gap is from HSE06 made self-consistent with it.", "Coordinates of k are in the reciprocal axes of the conventional cell."], "caution": "The crystal's structure or ground state is in some doubt; see the notes after the results.", "values": {"band_gap_eV": 3.63, "gap_type": "indirect", "valence_top_at": "Γ", "conduction_bottom_at": "zone-boundary point k = (0, 1, 0)", "least_direct_gap_eV": 3.87, "least_direct_gap_at": "zone-boundary point k = (0.5, 0.5, −0.5)", "band_gap_with_spin_orbit_eV": 3.61, "least_direct_gap_with_spin_orbit_eV": 3.85}, "structure": {"cell": {"a": 7.647, "b": 13.172, "c": 8.45, "beta": 107.68}, "sites": [["Cs", "2a", 0, 0, 0], ["Cs", "2d", 0, 0.5, 0.5], ["Cs", "4g", 0, 0.3517, 0], ["Th", "4h", 0, 0.1679, 0.5], ["S", "4i", 0.1741, 0, 0.6895], ["S", "8j", 0.2355, 0.1967, 0.3026]], "relaxed_in": "r²SCAN+rVV10", "starting_structure": "a guess, made by putting other elements into another crystal's structure, and relaxing or resizing it with learned potentials"}, "ground_state": {"method": "r²SCAN+rVV10", "program": "dft", "energy_above_hull_meV_per_atom": 0, "band_gap_eV": 3.01, "band_gap_with_spin_orbit_eV": 3.0, "magnetic_order": "none"}, "notes_on_the_results": {"notes": ["The remaining notes are on the crystal's structure and ground state.", "Learned potentials relaxed some other structures of this formula and put them higher, and DFT didn't calculate them, so one may still be lower."]}, "run_times": {"this_property": ["HSE06 single point with band energies, 2 runs (12 atoms): 15 s (12 k-points, bands at 1 k-point) and 16 s (18 k-points, bands at 4 k-points) on 16 vCPUs (Intel Xeon).", "HSE06+SOC single point with band energies (12 atoms, 12 k-points, bands at 1 k-point): 59 s on 16 vCPUs (Intel Xeon).", "Together these used 24 vCPU-minutes."]}}